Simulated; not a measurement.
{"property": "wetting of a surface by a metal: the energies of its first pseudomorphic layers", "metal": "Ti", "substrate": "Ag(110)", "series": ["Whole layers on Ag(110), by the metal", "Whole layers of Ti, by the substrate"], "slab": "The slab was cut from the bulk crystal, and its lowest 3 atoms are held. Its cell has 11 atoms.", "method": "Plane-wave PAW DFT, with a dipole correction, a 17×12 k-mesh shifted off Γ and 0.15 eV of Gaussian smearing, from which the energies are extrapolated to none. r²SCAN+rVV10 (cutoff 450 eV) chose the structures. PBEsol (420 eV), rev-vdW-DF2 (420 eV) and RPBE (420 eV) relaxed those again wherever they give a value, with no wider search. Each of these has its own lattice constant. In the DFT code each final energy had a search for lower electronic states with collinear spins, which doesn't try every magnetic order. There is no spin–orbit, zero-point or thermal term, and no vibrations were calculated. The free atom is in each method's lowest state, which needn't be the real atom's.", "search": "Each layer has one atom in the face's smallest cell. It was relaxed from each deep hollow of the best stack so far. The stacks of two and three were also built whole on the clean slab, with each layer in either of its two deepest places, and relaxed. Each method then relaxed the best again from a shifted start with no symmetry, while the other places may be saddles. The buried layer began as the first, with its atom and the substrate's top one swapped. The face's smallest cell allows nothing with a longer period, such as a slightly denser or looser layer, a dislocation, a ripple, or an alloy or antiferromagnetic order within a layer, any of which could lie lower. The clean face is unreconstructed too, which favours wetting where the real one reconstructs.", "definitions": "A layer's energy is the best stack's with it less the best without it, for each atom, over the unstrained bulk metal. If the first is negative, a whole layer is lower than large islands on this bare surface, so the metal wets it in equilibrium. If it's positive, this pseudomorphic layer alone doesn't wet.", "known_errors": "This method missed our own mark against measurements. In r²SCAN+rVV10 the first layer's sign gave the observed growth in 29 of 35 pairs, and wrongly said 'wets' in 1 and 'does not wet' in 5, while guessing that metals alone are wetted gets 29. Most of the latter misses are cobalt's. Real growth needn't be in equilibrium, and no nitride or carbide was among those pairs. On twelve of their own faces, metals' layers, which should be zero, were within 0.04 eV of it (about 1% of their cohesive energies). The smallest cell can hold a layer that isn't stable. ", "layers'_energies_over_the_bulk_metal_eV": {"layer 1": {"r²SCAN+rVV10": 0.94, "PBEsol": 0.97, "rev-vdW-DF2": 1.02, "RPBE": 1.17}, "layer 2": {"r²SCAN+rVV10": 0.14, "PBEsol": 0.03, "rev-vdW-DF2": 0.06, "RPBE": 0.12}, "layer 3": {"r²SCAN+rVV10": -0.26, "PBEsol": -0.3, "rev-vdW-DF2": -0.31, "RPBE": -0.31}}, "agreement_on_the_sign": {"layer 1": "all 4 methods agree", "layer 2": "too close to tell, as a value is within 0.04 eV of zero", "layer 3": "all 4 methods agree"}, "first_layer's_change_of_the_surface_energy_J_per_m2": {"r²SCAN+rVV10": 1.28, "PBEsol": 1.34, "rev-vdW-DF2": 1.37, "RPBE": 1.5}, "first_layer's_binding_against_free_atoms_eV": {"r²SCAN+rVV10": 3.93, "PBEsol": 4.85, "rev-vdW-DF2": 4.36, "RPBE": 3.64}, "first_layer_buried_under_the_substrate's_top_layer_over_lying_on_it_eV": {"r²SCAN+rVV10": -0.43, "PBEsol": -0.55, "rev-vdW-DF2": -0.57, "RPBE": -0.6}, "free_atom's_unpaired_electrons": {"r²SCAN+rVV10": 4.0, "PBEsol": 4.0, "rev-vdW-DF2": 3.5, "RPBE": 3.7}, "bulk_metal_cohesive_energy_eV": {"r²SCAN+rVV10": 4.87, "PBEsol": 5.82, "rev-vdW-DF2": 5.38, "RPBE": 4.81}, "in_r²SCAN+rVV10": {"surface_cell_ang": [[2.883, 0.0], [0.0, 4.077]], "bulk_metal": "hcp, with a = 2.928 Å and c = 4.625 Å", "principal_strains_of_the_layers_percent": {"against fcc (110) at the same volume per atom": [-0.4, -0.4]}, "clean_slab": {"work_function_eV": 4.12}, "with 1 layer": {"neighbours_beneath_from_the_first_layer_up": ["4 Ag at 2.81 Å and 1 Ag at 2.82 Å, and straight above Ag at a depth of 2.82 Å"], "bader_charges_from_the_first_layer_up_e": [0.87], "Hirshfeld_moments_from_the_first_layer_up_muB": [1.82], "top_layer's_d_band_centre_within_-10_to_8_eV_of_the_Fermi_level_eV": 0.84, "work_function_eV": 3.81, "atoms_ang": ["Ag 0.000 0.000 2.000", "Ag 1.441 2.038 3.441", "Ag 0.000 0.000 4.883", "Ag 1.441 2.038 6.328", "Ag 0.000 0.000 7.780", "Ag 1.441 2.038 9.217", "Ag 0.000 0.000 10.671", "Ag 1.441 2.038 12.106", "Ag 0.000 0.000 13.558", "Ag 1.441 2.038 14.993", "Ag 0.000 0.000 16.519", "Ti 1.441 2.038 17.810"]}, "with 2 layers": {"neighbours_beneath_from_the_first_layer_up": ["4 Ag at 2.89 Å and 1 Ag at 2.91 Å, and straight above Ag at a depth of 2.91 Å", "4 Ti at 2.90 Å and 1 Ag at 2.93 Å, and straight above Ag at a depth of 2.93 Å"], "bader_charges_from_the_first_layer_up_e": [0.55, 0.16], "Hirshfeld_moments_from_the_first_layer_up_muB": [-0.76, 0.96], "top_layer's_d_band_centre_within_-10_to_8_eV_of_the_Fermi_level_eV": 1.22, "work_function_eV": 3.34, "atoms_ang": ["Ag 0.000 0.000 2.000", "Ag 1.441 2.038 3.441", "Ag 0.000 0.000 4.883", "Ag 1.443 2.038 6.326", "Ag 0.003 0.000 7.778", "Ag 1.446 2.038 9.214", "Ag 0.006 0.000 10.670", "Ag 1.448 2.038 12.102", "Ag 0.008 0.000 13.556", "Ag 1.450 2.038 15.000", "Ag 0.009 0.000 16.463", "Ti 1.450 2.038 17.912", "Ti 2.892 4.077 19.395"]}, "with 3 layers": {"neighbours_beneath_from_the_first_layer_up": ["4 Ag at 2.88 Å and 1 Ag at 2.90 Å, and straight above Ag at a depth of 2.90 Å", "4 Ti at 2.90 Å and 1 Ag at 2.92 Å, and straight above Ag at a depth of 2.92 Å", "1 Ti at 2.73 Å and 4 Ti at 2.79 Å, and straight above Ti at a depth of 2.73 Å"], "Hirshfeld_moments_from_the_first_layer_up_muB": [-0.29, 0.02, 0.18], "top_layer's_d_band_centre_within_-10_to_8_eV_of_the_Fermi_level_eV": 1.1, "work_function_eV": 3.4, "atoms_ang": ["Ag 0.000 0.000 2.000", "Ag 1.441 2.038 3.441", "Ag 0.000 0.000 4.883", "Ag 1.441 2.038 6.327", "Ag -0.001 0.000 7.778", "Ag 1.440 2.038 9.214", "Ag -0.002 0.000 10.668", "Ag 1.438 2.038 12.101", "Ag -0.004 0.000 13.552", "Ag 1.437 2.038 14.999", "Ag -0.005 0.000 16.461", "Ti 1.437 2.038 17.901", "Ti 2.878 4.077 19.381", "Ti 4.319 6.116 20.635"]}, "with the buried layer": {"top_atoms_ang": ["Ag 0.000 0.000 13.555", "Ag 1.441 2.038 14.978", "Ti 0.000 0.000 16.459", "Ag 1.441 2.038 17.873"]}}, "run_times": ["r²SCAN+rVV10 relaxation of a bulk metal in the DFT code, 2 runs (1 to 2 atoms): 8 to 12 s each on 8 vCPUs (AMD EPYC).", "r²SCAN+rVV10 relaxation of a clean slab (11 atoms): 136 s on 16 vCPUs (AMD EPYC).", "r²SCAN+rVV10 relaxation of whole layers, with the search for lower states, in the DFT code, 19 runs (12 to 14 atoms): 452 to 8,675 s each on 8 vCPUs (AMD EPYC, AMD EPYC 9755, Intel Xeon).", "r²SCAN+rVV10 relaxation of whole layers from a shifted start, with no symmetry, in the DFT code, 4 runs (12 to 14 atoms): 135 to 628 s each on 8 vCPUs (AMD EPYC).", "PBEsol relaxation of a bulk metal in the DFT code, 2 runs (1 to 2 atoms): 8 to 9 s each on 8 vCPUs (AMD EPYC).", "PBEsol relaxation of a clean slab (11 atoms): 12 s on 16 vCPUs (AMD EPYC).", "PBEsol relaxation of whole layers, with the search for lower states, in the DFT code, 4 runs (12 to 14 atoms): 80 to 181 s each on 8 vCPUs (AMD EPYC).", "PBEsol relaxation of whole layers from a shifted start, with no symmetry, in the DFT code, 4 runs (12 to 14 atoms): 67 to 125 s each on 8 vCPUs (AMD EPYC).", "rev-vdW-DF2 relaxation of a bulk metal in the DFT code, 2 runs (1 to 2 atoms): 6 to 9 s each on 8 vCPUs (AMD EPYC).", "rev-vdW-DF2 relaxation of a clean slab (11 atoms): 14 s on 16 vCPUs (AMD EPYC).", "rev-vdW-DF2 relaxation of whole layers, with the search for lower states, in the DFT code, 4 runs (12 to 14 atoms): 132 to 263 s each on 8 vCPUs (AMD EPYC).", "rev-vdW-DF2 relaxation of whole layers from a shifted start, with no symmetry, in the DFT code, 4 runs (12 to 14 atoms): 69 to 185 s each on 8 vCPUs (AMD EPYC, Intel Xeon).", "RPBE relaxation of a bulk metal in the DFT code, 2 runs (1 to 2 atoms): 8 to 9 s each on 8 vCPUs (AMD EPYC).", "RPBE relaxation of a clean slab (11 atoms): 14 s on 16 vCPUs (AMD EPYC).", "RPBE relaxation of whole layers, with the search for lower states, in the DFT code, 4 runs (12 to 14 atoms): 90 to 283 s each on 8 vCPUs (AMD EPYC).", "RPBE relaxation of whole layers from a shifted start, with no symmetry, in the DFT code, 4 runs (12 to 14 atoms): 103 to 158 s each on 8 vCPUs (AMD EPYC, Intel Xeon).", "r²SCAN+rVV10 single point of a clean slab, with the search for lower states, in the DFT code (11 atoms): 84 s on 16 vCPUs (AMD EPYC).", "r²SCAN+rVV10 states of a free atom in the DFT code (1 atoms): 146 s on 8 vCPUs (AMD EPYC).", "PBEsol single point of a clean slab, with the search for lower states, in the DFT code (11 atoms): 49 s on 16 vCPUs (AMD EPYC).", "PBEsol states of a free atom in the DFT code (1 atoms): 24 s on 8 vCPUs (AMD EPYC).", "rev-vdW-DF2 single point of a clean slab, with the search for lower states, in the DFT code (11 atoms): 51 s on 16 vCPUs (AMD EPYC).", "rev-vdW-DF2 states of a free atom in the DFT code (1 atoms): 72 s on 8 vCPUs (AMD EPYC).", "RPBE single point of a clean slab, with the search for lower states, in the DFT code (11 atoms): 44 s on 16 vCPUs (AMD EPYC).", "RPBE states of a free atom in the DFT code (1 atoms): 65 s on 8 vCPUs (AMD EPYC)."]}